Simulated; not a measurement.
{"what": "One Ar atom of 25 eV hits a monolayer of WS₂, along the normal, as an ion from a plasma would", "aimed_at": "a point 0.1 Å from the highest W atom", "series": "Other records change one of the energy, the projectile, the angle, the aim and the surface.", "method": "Born–Oppenheimer dynamics on r²SCAN forces from plane-wave PAW DFT in VASP, at a cutoff of 400 eV, with the PAW files S_GW, W_sv_GW and Ar_GW, the Γ point, Gaussian smearing of 0.08 eV and no dipole correction. Our script moved the atoms by velocity Verlet, with a varying time step. The slab was relaxed in r²SCAN, to forces of 0.01 eV/Å, and starts at rest, with no thermal or zero-point motion. The Ar arrives as a neutral atom with 25 eV far from the surface, and stands for an ion that has been neutralised on its way in. Atoms over 7.1 Å to the side of the first contact have a weak friction, which takes up what would have spread sideways, unless the projectile has touched them or they're off their sites. Spin-polarised states are tried as atoms come loose. They're also tried every 70 steps while a bond is broken. If a trial's state is lower, and the atom or group that gains the moment is loose, that gets the difference back as motion, having been pulled back by too high a state. Otherwise the difference is lost. Whatever comes clear of the slab is taken out of the cell, and its energy is corrected for the rest of its way by calculating it and the slab apart. The run ends 60 fs after the last atom had 1 eV or was on its way out, or at a limit of time or steps. It goes on for up to 510 fs after the hardest collision while a halogen, or a projectile heavier than He, is driven in and most of the energy is potential, since it may then rebound. If a bond has changed, or the slab has gained or lost an atom, it's then relaxed with its back held, which is a sudden quench.", "surface": "The sheet has the bulk crystal's lattice, and hangs free. For this impact it was repeated sideways, to 2.25 times the area. The cell is W₃₆S₇₂, over 313 Å², and 3.1 Å thick.", "known_errors": "This is one trajectory, and no yield or mean. The first collision changes smoothly with the aim and the energy, but what leaves and what damage stays can change wholly with a shift of a few tenths of an Å, as a real surface's vibrations would bring. The surface is undamaged, where one under a plasma is soon disordered. The electrons stay in their ground state, so an ion's neutralisation energy and any heating of the electrons are left out. Along the part of its path that lies no more than 1 Å outside the slab, Lindhard and Scharff's formula puts the projectile's loss to them at 0.5 eV (2% of its energy), which is only a rough guide for so slow an atom, and ignores the slab's gap, which should lessen it. The usual cells' sizes and frictions were tested with the learned potential NEP89 and a ZBL repulsion, on 780 impacts of Ar at 25 to 75 eV on 13 surfaces, against cells of about 800 to 1,500 atoms, which for the amorphous ones were wider but no deeper. The projectile's fate was the same in 97%, and the energy that it kept differed by a mean 0.4% of the impact's. Where either cell lost an atom off its top, both lost as many in about 70%. The counts of broken bonds differed by 28% of their mean. The sheet has no substrate, which would stiffen it, and could catch or send back what passes through. This sort of impact hasn't been checked against measurements.", "doubts": ["Some of these results are doubtful; see the notes after them."], "depths": "Depths count down from the host's top, which is the highest atom of its own elements in the slab at rest, outside any loose molecule, and are negative above that. Bonds are judged by distance.", "first_atoms_near_the_line_of_flight_in_r²SCAN": [{"atom": "S", "depth_Å": 0.0, "off_the_line_by_Å": 1.77, "bonded_to": "3 W", "its_shortest_bond_Å": 2.41, "Bader_charge_e": -0.7}, {"atom": "S", "depth_Å": 0.0, "off_the_line_by_Å": 1.8, "bonded_to": "3 W", "its_shortest_bond_Å": 2.41, "Bader_charge_e": -0.7}, {"atom": "S", "depth_Å": 0.0, "off_the_line_by_Å": 1.93, "bonded_to": "3 W", "its_shortest_bond_Å": 2.41, "Bader_charge_e": -0.7}, {"atom": "W", "depth_Å": 1.56, "off_the_line_by_Å": 0.1, "bonded_to": "6 S", "its_shortest_bond_Å": 2.41, "Bader_charge_e": 1.41}], "outcome_in_r²SCAN": "The Ar is reflected, and keeps 6.78 eV (27.1% of its energy). Nothing else leaves within 703 fs. An atom was still fast at the end, so the slab wasn't relaxed.", "the_trajectory_in_r²SCAN": {"fs": 703, "steps": 230, "the_projectile's_greatest_depth_Å": -0.22, "its_closest_approaches_Å": {"S": 2.04, "W": 1.85}, "what_came_clear": [{"what": "Ar", "through": "the top", "clear_after_fs": 119, "kinetic_energy_far_away_eV": 6.78, "degrees_from_the_normal": 2, "turned_by_degrees": 178, "cost_of_the_rest_of_its_way_when_taken_out_eV": 0.02}], "greatest_kinetic_energy_of_one_of_the_slab's_atoms_eV": {"S": {"in_the_trajectory": 4.03, "from_a_head-on_collision_of_two_free_atoms": 24.7}, "W": {"in_the_trajectory": 2.24, "from_a_head-on_collision_of_two_free_atoms": 14.66}}, "where_the_energy_is_at_the_end_eV": {"the_motion_of_all_that_left": 6.78, "the_motion_of_all_that_stayed": 8.21, "potential_energy": 7.27, "taken_up_by_friction": 2.72, "lost_by_the_total's_error": 0.02}, "some_steps": {"columns": ["fs", "the projectile's depth, Å", "its kinetic energy, eV", "its nearest atom, Å", "the slab's kinetic energy, eV", "the potential energy, eV"], "rows": [[1.2, -3.27, 25.02, "S 3.72", 0.0, -0.02], [7.1, -2.62, 24.84, "S 3.16", 0.0, 0.16], [13.1, -1.97, 23.63, "S 2.65", 0.01, 1.37], [19.4, -1.33, 18.86, "S 2.24", 0.22, 5.94], [27.1, -0.7, 9.03, "S 2.04", 2.21, 13.82], [38.6, -0.22, 0.24, "W 1.85", 6.45, 18.37], [48.3, -0.38, 2.41, "W 2.12", 7.34, 15.24], [63.7, -1.04, 4.81, "S 2.90", 6.99, 13.24], [76.7, -1.7, 5.65, "S 2.97", 5.18, 14.22], [88.8, -2.35, 6.33, "S 3.06", 4.43, 14.29], [100.4, -3.0, 6.71, "S 3.31", 5.71, 12.62], [111.8, -3.65, 6.79, "S 3.80", 8.47, 9.77], [152.9, null, null, null, 8.19, 10.03], [693.7, null, null, null, 5.78, 9.79]]}}, "the_hardest_collision": {"about": "The step with the greatest force on the projectile, before anything had left. Its potential energy counts from the slab at rest and the projectile far away, and is a single point in each method on r²SCAN's structures.", "fs": 38.6, "depth_Å": -0.22, "nearest_atom": "W", "distance_Å": 1.85, "r²SCAN_force_eV_per_Å": 25.9, "the_projectile's_kinetic_energy_eV": 0.24, "potential_energy_eV": {"r²SCAN": 18.36, "r²SCAN+rVV10": 18.16, "PBEsol": 16.94, "RPBE": 18.96}, "the_methods'_spread": "2.02 eV, which is 8% of the impact's energy", "potential_energy_in_tests_eV": {"r²SCAN with a cutoff of 600 eV": 18.33}}, "starting_structure": {"about": "36 atoms at and beneath the first contact, relaxed in r²SCAN. All places are in Cartesian Å, with x and y from the aim, and z from the host's top. The line of flight crosses x = y = 0 at z = -1.56.", "cell": [[-9.512, 16.475, 0.0], [-9.512, -16.475, 0.0], [0.0, 0.0, 17.1]], "r²SCAN_gap_on_these_k-points_eV": 2.03, "atoms": ["S 1.49 -0.95 0.00", "S -0.09 1.80 0.00", "S -1.68 -0.95 0.00", "S 3.08 1.80 0.00", "S -0.09 -3.69 0.00", "S -3.26 1.80 0.00", "S 4.66 -0.95 0.00", "S 1.49 4.54 0.00", "S 3.08 -3.69 0.00", "S -1.68 4.54 0.00", "S -3.26 -3.69 0.00", "S -4.85 -0.95 0.00", "W -0.09 -0.03 -1.56", "W 3.08 -0.03 -1.56", "W 1.49 2.71 -1.56", "W 1.49 -2.78 -1.56", "W -1.68 2.71 -1.56", "W -1.68 -2.78 -1.56", "W -3.26 -0.03 -1.56", "W 4.66 2.71 -1.56", "W 4.66 -2.78 -1.56", "W -0.09 5.46 -1.56", "W -0.09 -5.53 -1.56", "W -4.85 2.71 -1.56", "S 1.49 -0.95 -3.13", "S -0.09 1.80 -3.13", "S -1.68 -0.95 -3.13", "S 3.08 1.80 -3.13", "S -0.09 -3.70 -3.13", "S -3.26 1.80 -3.13", "S 4.66 -0.95 -3.13", "S 1.49 4.54 -3.13", "S 3.08 -3.70 -3.13", "S -1.68 4.54 -3.13", "S -3.26 -3.70 -3.13", "S -4.85 -0.95 -3.13"]}, "notes_on_the_results": {"doubts": ["The run reached its limit of time at 703 fs, while an atom was still fast or loose or might rebound, so more might yet have happened."]}, "run_times": ["r²SCAN relaxation in VASP (108 atoms): 1,420 s on 32 vCPUs (Intel Xeon).", "single points of a free atom or molecule in VASP, in several spin states (r²SCAN), 2 runs (1 atoms): 32 to 34 s each on 16 vCPUs (AMD EPYC, Intel Xeon).", "a leg of a r²SCAN trajectory in VASP, 5 runs (109 atoms): 1,907 to 7,365 s each on 32 vCPUs (AMD EPYC).", "single points in VASP (r²SCAN, r²SCAN+rVV10, PBEsol, RPBE), 2 runs (108 to 109 atoms): 492 to 535 s each on 32 vCPUs (Intel Xeon).", "single points of a free atom or molecule in VASP, in several spin states (r²SCAN, r²SCAN+rVV10, PBEsol, RPBE) (1 atoms): 54 s on 16 vCPUs (AMD EPYC).", "r²SCAN single point in VASP, with Bader's charges by critic2 (108 atoms): 315 s on 32 vCPUs (AMD EPYC).", "single point in VASP (r²SCAN), 2 runs (108 to 109 atoms): 582 to 684 s each on 32 vCPUs (Intel Xeon)."]}